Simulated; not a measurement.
{"reaction": "Pt(CH3)3Cp + SiH4 → Pt(SiH3)(CH3)3 + CpH", "what": "Silylation in the gas: the SiH3 of SiH4 takes the place of Cp on Pt, and that leaves with its H.", "abbreviations": {"CpH": "cyclopentadiene, C5H6", "Cp": "cyclopentadienyl, C5H5"}, "about": "One reaction of two uncharged molecules in the gas. The first is a precursor for atomic layer or chemical vapour deposition, a fragment of one or the product of its earlier exchanges, and the other a co-reactant, etchant, by-product or radical that it may meet. Such reactions run where doses overlap, and are only analogues of those on a surface. The reaction was listed by rule, so the same pair may react faster in another way, and its molecules may never have been made. Each is taken as a monomer, though some, such as BH3 and many of Al's, dimerise. Formulas show which atoms are joined, and no multiple bonds.", "method": {"program": "PySCF 2.15.1, in Gaussian basis sets with density fitting. Elements beyond Kr have scalar-relativistic core potentials, and lighter ones no relativity.", "search": "The learned potential OrbMol-v2 searched each molecule's shapes, conformers and spins. It sought the path from random guesses with the bonds half made, and by drawing the free molecules together, and followed each saddle down on both sides. Isomers of one complex are taken to interconvert freely.", "structures": "The lowest few forms of each molecule and the lowest path's saddles were relaxed in ωB97X-D3(BJ), in def2-TZVP with def2-SVP on C and H. So were that path's intermediates, and the reactants' complex and the deepest one where the potential binds them by over 34 kJ/mol, in one whole spin. That functional also gave the harmonic vibrations (by finite differences), the dipoles, the Mayer bond orders and the Hirshfeld charges, whose free atoms are spherical, spin-restricted Hartree–Fock ones.", "energies": "Single points on those structures in def2-TZVPD, with no counterpoise correction. ωB97M-V is the main method, and each molecule has the spin that is lowest in it. Open shells are unrestricted, and so is a singlet saddle, pair's complex or molecule with a partly filled d shell, where ωB97X-D3(BJ) finds that lower. Those states were tested for stability only in that functional, from which the others start. The d⁰ molecules of Cr, Ru and Os were tested too, unless a doubt says otherwise, but are taken as open shells only where all four functionals prefer that by 8 kJ/mol or more, since exact exchange favours it. Other singlet molecules are restricted and untested. r²SCAN has no exact exchange, and usually puts barriers too low. Spin–orbit coupling is left out, but for the levels of free O, OH and halogen atoms, which are from separate first-order PBE0 runs in our DFT code.", "thermal_terms": "Ideal gases at 1 bar, of rigid rotors with unscaled harmonic vibrations, each in one conformer. The entropy of modes under about 100 cm⁻¹ is damped by Grimme's formula. All the methods share these terms.", "rates": "Transition-state theory from the free reactants over each saddle, with Eckart's tunnelling. That is in series with their meeting, as hard spheres 5 Å across, and with the products' parting, by detailed balance with such a meeting (or for a single product, with its falling apart at kT/h). They're forward rates, in the limit of high pressure, with any complex in a steady state. An error of 10 kJ/mol changes one eightfold at 300 °C. The shared entropies' error can be tenfold too, and isn't in the spread."}, "known_errors": ["Against measurements on small molecules, ωB97M-V missed three of our five marks. Its reaction enthalpies are off by 7 kJ/mol on average (8%) in 27 cases with no transition metal, which passed, and by 20 (24%) in 14 with one, which missed. Its 16 rates of abstraction are off threefold on average, which passed. Its 12 other rates are off twentyfold, and their changes between like cases by 106%, which missed. The worst are its only two of transition metals: Ti(NMe2)4 with NH3 is ten million times too slow, for no known reason, and Fe(CO)4 with H2, which changes spin, 20,000 times too fast. Its 20 activation energies are off by 7 kJ/mol (42%), which missed. In that order CCSD(T), which lacks that Ti case, is off by 6%, 16%, elevenfold, eightfold and 21%. Four more cases have no calculated rate. Nearly all the rates are of silanes and germanes, and none is of Mo, W, Ru, Rh or Ir, nor of an exchange between centres, a silylation, an addition to an oxo or a transfer of O.", "In 47 random cases with a rate, most of them small, a separate search from other random starts gave one over ten times higher in 1 (2%), by 300,000 times, and over ten times lower in 2.", "DFT refines only the potential's lowest saddle for a stage, unless that fails. "], "molecules": {"Pt(CH3)3Cp": {"spin": "singlet", "reacting_bonds": ["Pt–C 2.32 Å, order 0.29; summed over that group's 5 donor atoms, 1.37"], "charges_e": ["Pt +0.49"], "dipole_D": 1.34, "symmetry_number": 1}, "SiH4": {"spin": "singlet", "reacting_bonds": ["H–Si 1.48 Å, order 0.96"], "dipole_D": 0.0, "symmetry_number": 12}, "Pt(SiH3)(CH3)3": {"spin": "singlet", "reacting_bonds": ["Pt–Si 2.28 Å, order 0.93"], "charges_e": ["Pt +0.38"], "dipole_D": 1.24, "symmetry_number": 1}, "CpH": {"spin": "singlet", "reacting_bonds": ["H–C 1.11 Å, order 0.92"], "dipole_D": 0.49, "symmetry_number": 2}}, "reaction_enthalpy_at_298_K_kJ_mol": {"ωB97M-V": 75.9, "PW6B95-D3(BJ)": 74.1, "PBE0-D3(BJ)": 67.9, "r²SCAN-D4": 71.4, "range": "8.0 kJ/mol, 11% of their mean size", "signs": "agree"}, "of_which_zero_point_kJ_mol": 3.4, "reaction_entropy_at_298_K_J_mol_K": 43.0, "ωB97M-V_reaction_free_energy_at_1_bar_kJ_mol": {"100 °C": 59.8, "200 °C": 55.4, "300 °C": 51.0, "400 °C": 46.6}, "paths": [{"whole_spin": "singlet", "tries": 128, "path": "The lowest found. A lower one may exist.", "stages": [{"saddle_between": "the reactants' complex and the products' complex, by descents on the potential, whose saddle is like this one", "imaginary_mode_cm-1": "1143i", "enthalpy_over_the_free_reactants_at_298_K_kJ_mol": {"ωB97M-V": 139.9, "PW6B95-D3(BJ)": 132.3, "PBE0-D3(BJ)": 112.2, "r²SCAN-D4": 107.8, "range": "32.1 kJ/mol, 26% of their mean size", "signs": "agree"}, "of_which_zero_point_kJ_mol": 2.5, "entropy_at_298_K_J_mol_K": -163.8, "parting": ["Pt–C 2.22 Å, order 0.41; summed over that group's 5 donor atoms, 0.86", "H–Si 2.06 Å, order 0.27"], "forming": ["Pt–Si 2.45 Å, order 0.63", "H–C 1.53 Å, order 0.39"], "other_bonds_between_the_two": ["Pt–H 1.77 Å, order 0.29", "C–Si 4.52 Å, order 0.13"], "charge_on_the_first_reactants_atoms_e": 0.11, "structure_Å": "Pt 0.00 0.00 0.00; C 0.30 1.01 1.83; H 1.34 1.35 1.95; H 0.04 0.36 2.67; H -0.35 1.91 1.88; C 1.07 1.51 -0.88; H 1.68 2.05 -0.14; H 1.71 1.15 -1.70; H 0.30 2.18 -1.29; C 1.91 -0.73 0.30; H 2.52 -0.02 0.86; H 2.43 -0.99 -0.63; H 1.74 -1.64 0.90; C -2.40 -2.25 -0.35; H -2.37 -3.32 -0.56; C -1.82 -1.64 0.82; H -1.44 -2.17 1.70; C -2.07 -0.25 0.75; H -2.15 0.44 1.59; C -2.60 0.01 -0.60; H -3.02 0.97 -0.90; C -2.94 -1.28 -1.16; H -3.36 -1.43 -2.15; Si 0.21 -1.38 -2.01; H -1.24 -0.11 -1.27; H 1.38 -0.85 -2.75; H -0.88 -1.51 -3.02; H 0.56 -2.77 -1.58"}], "lowest_complexes_found": [{"what": "the products' complex", "enthalpy_over_the_free_reactants_at_298_K_kJ_mol": {"ωB97M-V": -16.6, "PW6B95-D3(BJ)": -11.6, "PBE0-D3(BJ)": -23.1, "r²SCAN-D4": -18.6, "range": "11.5 kJ/mol, 66% of their mean size", "signs": "agree"}, "entropy_at_298_K_J_mol_K": -161.4, "parting": ["Pt–C 2.31 Å, order 0.38; summed over that group's 5 donor atoms, 0.77", "H–Si 4.48 Å, order 0.00"], "forming": ["Pt–Si 2.31 Å, order 0.80", "H–C 1.10 Å, order 0.92"], "other_bonds_between_the_two": ["C–Si 2.25 Å, order 0.53"], "charge_on_the_first_reactants_atoms_e": 0.01}]}], "rates": {"°C": [100, 200, 300, 400], "log10_rate_constant_cm3_per_molecule_and_s": {"ωB97M-V": [-34.1, -29.9, -27.1, -25.1], "PW6B95-D3(BJ)": [-33.1, -29.1, -26.4, -24.5], "PBE0-D3(BJ)": [-30.2, -26.8, -24.6, -22.9], "r²SCAN-D4": [-29.6, -26.4, -24.2, -22.6], "range": [4.5, 3.5, 2.9, 2.5]}, "ωB97M-V_log10_chance_per_collision": [-24.7, -20.6, -17.8, -15.8], "ωB97M-V_limited_at_300_°C_by": "a saddle", "ωB97M-V_tunnelling_factor_at_the_highest_saddle": [2.6, 1.7, 1.4, 1.3]}, "doubts": ["Some of these results are doubtful; see the notes after them."], "notes_on_the_results": {"doubts": ["In ωB97X-D3(BJ) Pt(SiH3)(CH3)3 has a singlet form at least 81 kJ/mol lower, in which a new C–Si bond has formed, so it may not last."]}, "run_times": ["search over shapes, conformers and spins, with the learned potential OrbMol-v2, 4 runs (5 to 23 atoms): 13 to 211 s each on 4 vCPUs (AMD EPYC, Intel Xeon).", "ωB97X-D3(BJ) relaxations and vibrations, and single points in four functionals, in PySCF, 2 runs (17 to 23 atoms): 1,433 to 1,538 s each on 8 vCPUs (AMD EPYC).", "ωB97X-D3(BJ) relaxations and vibrations, and single points in four functionals, in PySCF, 2 runs (5 to 11 atoms): 24 to 154 s each on 4 vCPUs (AMD EPYC).", "search for a reaction's path, with the learned potential OrbMol-v2, 2 runs (28 atoms): 1,704 to 1,887 s each on 16 vCPUs (AMD EPYC).", "ωB97X-D3(BJ) saddle search and vibrations, and single points in four functionals, in PySCF (28 atoms): 3,200 s on 8 vCPUs (AMD EPYC).", "ωB97X-D3(BJ) relaxation of a complex, its vibrations, and single points in four functionals, in PySCF (28 atoms): 4,265 s on 8 vCPUs (AMD EPYC)."]}